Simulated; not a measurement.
{"material": "4H SiC(11-20) on Pna2₁ MgSiN₂(010)", "family": "junctions of semiconductors and insulators", "design": {"substrate": "MgSiN2", "film": "SiC 4H", "fit": 1}, "method": "One abrupt interface between two stoichiometric slabs in vacuum, at 0 K, with the film strained to the substrate. Indices are on the axes of each space group's standard setting. Each crystal was relaxed beforehand in r²SCAN+rVV10 in VASP. The learned potential PET-MAD ranked its faces and endings, and with D3 chose the arrangement, and but for magnetic metals and some other magnets set the film's thinning and inner displacements and each slab's far face, which DFT holds as they are. r²SCAN+rVV10 in our DFT code (PAW, 480 eV, dipole correction) relaxed up to 6 Å on each side of the interface, and the same atoms of each slab alone, for up to three pairs of endings. The values are those of the pair with the highest work of separation less the cost of its two cuts, which is the potential's less what the bare slabs gain in DFT. Band edges are those of the unstrained bulk crystals in HSE06, plus any spin–orbit shift from r²SCAN in VASP, lined up by the atoms' potentials in each slab's middle, and followed to the interface along any field there.", "check_against_measurements": {"summary": "The valence offsets were compared with published measurements on 103 pairs, whatever face was measured, and the conduction offsets on 40, many of them derived from measured gaps. They were 0.91 and 0.93 eV off (root mean square). Half of the valence offsets were within 0.38 eV, but 19 missed by over 1 eV, and the worst by 3.9 eV. Sorted afterwards, those with a face that is said to be made neutral by a partly filled plane, or with a warning of a field, did no better than predicting no change, and those with a gap of over 6 eV were about 1.2 eV off. The work and the dipole are unchecked. About a fifth of the library was added after this comparison: most of its magnets, ordered alloys and semimetals, every crystal of over 24 atoms, and those with Pr, Nd or a noble gas.", "properties": {"valence offset": {"bar": "missed, with a mean error in a change of 0.92 eV, against a bar of 0.35 and 1.76 for predicting no change", "least_change_taken_as_resolved": "0.95 eV"}, "conduction offset": {"bar": "missed, with a mean error in a change of 0.70 eV, against a bar of 0.35 and 1.42 for predicting no change", "least_change_taken_as_resolved": "0.95 eV"}}}, "warnings": ["Nothing tests how far the two crystals would react in time, or whether this interface could be grown. Other faces, endings or oxygen contents can give very different values."], "substrate": {"formula": "MgSiN2", "space_group": "Pna2_1", "lattice_lengths_A": [5.261, 6.445, 4.974], "face": "(010)", "cells_in_the_ending": 1, "outer_planes_before_relaxing": "MgSiN, N at 0.4 Å, MgSiN at 1.7 Å, N at 2.0 Å", "on_the_relaxed_bare_face": "each element's outermost atom lies at a depth of 0.0 Å for N, 0.2 Å for Mg and 0.5 Å for Si", "hse06_gap_eV": 5.59, "r2scan_rvv10_gap_without_spin_orbit_coupling_eV": 4.77, "spin_orbit_coupling_included": false, "bare_ionisation_energy_eV": 6.52, "bare_electron_affinity_eV": 0.94}, "film": {"formula": "SiC", "space_group": "P6_3mc (4H)", "lattice_lengths_A": [3.074, 3.074, 10.063], "face": "(11-20)", "cells_in_the_ending": 1, "outer_planes_before_relaxing": "Si₄C₄, Si₄C₄ at 1.5 Å", "on_the_relaxed_bare_face": "each element's outermost atom lies at a depth of 0.0 Å for C and 0.2 Å for Si", "note": "The lattice lengths are the unstrained crystal's, and the bare levels the strained film's.", "hse06_gap_eV": 3.14, "r2scan_rvv10_gap_without_spin_orbit_coupling_eV": 2.57, "spin_orbit_coupling_included": false, "bare_ionisation_energy_eV": 6.48, "bare_electron_affinity_eV": 3.34}, "fit": "1 cell of SiC(11-20) on 2 of MgSiN₂(010), with [1-100] along [100], in 52.3 Å² and 192 atoms; the film is strained by −1.1% and −1.2% in the plane and +0.5% along its normal", "values": {"valence_offset_eV": 2.0, "conduction_offset_eV": -0.44, "work_of_separation_J_per_m2": 4.34, "shortest_distance_across_A": 1.79, "interface_dipole_eV": 1.96, "alignment": "straddling (type I), with the lower conduction edge in SiC and the higher valence edge in SiC"}, "standard_errors": {"work_of_separation_J_per_m2": 0.09, "valence_offset_eV": 0.05, "conduction_offset_eV": 0.05, "interface_dipole_eV": 0.03, "shortest_distance_across_A": 0.02}, "definitions": {"valence_offset_eV": "The film's valence edge less the substrate's.", "conduction_offset_eV": "The film's conduction edge less the substrate's.", "work_of_separation_J_per_m2": "The energy to part the interface into two relaxed slabs, with the film still strained.", "shortest_distance_across_A": "The shortest distance between an atom of the substrate and one of the film.", "interface_dipole_eV": "How far joining raises the film's levels against the substrate's, from where a common vacuum level puts them.", "standard_errors": "Rough allowances for tied endings, a field in a slab, charge in r²SCAN's bands or a semimetal's gap on the k-mesh. They aren't statistical, and leave out the method's own error."}, "search": ["the learned potential PET-MAD, with D3's dispersion, relaxed 32 placings of 2 pairs of endings, and has a work of separation of 4.38 J/m² for this one", "MgSiN₂ ends, before relaxing and in one cell of its face, in MgSiN, N at 0.4 Å, MgSiN at 1.7 Å, N at 2.0 Å", "SiC ends, before relaxing and in one cell of its face, in Si₄C₄, Si₄C₄ at 1.5 Å"], "other_endings": ["in the same DFT with MgSiN₂ ending in another arrangement of the same planes, which ranks 0.00 J/m² behind: valence offset +1.91 eV, conduction offset −0.54 eV, dipole +1.89 eV and work of separation 4.51 J/m², with a bare ionisation energy of 6.50 eV for MgSiN₂ and Si–N nearest across (its joined cell's furthest atom, of N, moved 0.73 Å)", "another pair of endings ties with the first, in this ranking or in the potential's alone, so its values could have come first"], "bonding": "shortest distance across 1.79 Å (Si–N, the film's atom first); contacts within 1.17 times their covalent radii and 0.7 Å of both atoms' shortest: Si–N 7.6 per nm² at 1.79–1.90 Å, C–Si 3.8 per nm² at 1.84–1.85 Å, C–Mg 3.8 per nm² at 2.07–2.11 Å, Si–Si 1.9 per nm² at 2.37 Å", "structure": {"cell_A": [[0.0, 5.261, 0.0], [-9.948, 0.0, 0.0], [0.0, 0.0, 50.4]], "symbols": "N Si Mg N N Mg Si N N Si Mg N N Mg Si N N Si Mg N N Mg Si N N Si Mg N N Mg Si N N Si Mg N N Mg Si N N Si Mg N N Mg Si N N Si Mg N N Mg Si N N Si Mg N N Mg Si N N Si Mg N N Mg Si N N Si Mg N N Mg Si N N Si Mg N N Mg Si N N Si Mg N N Mg Si N Si Si Si Si C C C C Si Si Si Si C C C C Si Si Si Si C C C C Si Si Si Si C C C C Si Si Si Si C C C C Si Si Si Si C C C C Si Si Si Si C C C C Si Si Si Si C C C C Si Si Si Si C C C C Si Si Si Si C C C C Si Si Si Si C C C C Si Si Si Si C C C C", "substrate_atoms": 96, "positions_from_the_learned_potential_A": [[-2.08, 2.1, 6.93], [-2.63, 0.65, 7.43], [-0.06, 2.17, 7.09], [-4.25, 0.27, 7.33], [-1.77, 4.99, 8.56], [-2.5, 3.12, 8.67], [-0.04, 4.89, 8.73], [-4.6, 3.2, 8.91], [-4.59, 0.57, 10.15], [-0.07, 2.27, 10.33], [-2.48, 0.45, 10.39], [-1.79, 2.39, 10.52], [-4.28, 2.89, 11.75], [-0.0, 4.82, 11.93], [-2.55, 3.0, 11.95], [-2.1, 4.69, 12.14], [-2.1, 2.06, 13.36], [-2.55, 0.37, 13.55], [-0.0, 2.19, 13.57], [-4.28, 0.26, 13.75], [-1.79, 5.0, 14.98], [-2.49, 3.07, 15.15], [-0.06, 4.89, 15.17], [-4.59, 3.2, 15.36], [-4.59, 0.57, 16.58], [-0.06, 2.26, 16.78], [-2.49, 0.44, 16.79], [-1.79, 2.37, 16.97], [-4.28, 2.89, 18.2], [-0.0, 4.82, 18.38], [-2.55, 3.0, 18.39], [-2.1, 4.69, 18.59], [-2.1, 2.06, 19.81], [-2.56, 0.37, 19.98], [-9.94, 2.18, 20.02], [-4.28, 0.27, 20.19], [-1.81, 5.0, 21.4], [-2.51, 3.11, 21.58], [-0.09, 4.88, 21.58], [-4.58, 3.25, 21.86], [-4.54, 0.64, 23.01], [-0.11, 2.24, 23.22], [-2.47, 0.53, 23.2], [-1.82, 2.5, 23.45], [-4.31, 3.01, 24.77], [-9.88, 5.22, 24.87], [-2.5, 3.25, 24.87], [-2.07, 4.93, 25.0], [-7.05, 2.1, 6.93], [-7.6, 0.65, 7.43], [-5.03, 2.17, 7.09], [-9.23, 0.27, 7.33], [-6.75, 4.99, 8.56], [-7.47, 3.12, 8.67], [-5.02, 4.89, 8.73], [-9.57, 3.2, 8.91], [-9.57, 0.57, 10.15], [-5.04, 2.27, 10.33], [-7.46, 0.45, 10.39], [-6.77, 2.39, 10.52], [-9.25, 2.89, 11.75], [-4.98, 4.82, 11.93], [-7.53, 3.0, 11.95], [-7.08, 4.69, 12.14], [-7.08, 2.06, 13.36], [-7.53, 0.37, 13.55], [-4.98, 2.19, 13.57], [-9.25, 0.26, 13.75], [-6.77, 5.0, 14.98], [-7.46, 3.07, 15.15], [-5.04, 4.89, 15.17], [-9.57, 3.2, 15.36], [-9.57, 0.57, 16.58], [-5.04, 2.26, 16.78], [-7.46, 0.44, 16.79], [-6.77, 2.37, 16.97], [-9.25, 2.89, 18.2], [-4.98, 4.82, 18.38], [-7.53, 3.0, 18.39], [-7.08, 4.69, 18.59], [-7.08, 2.06, 19.81], [-7.52, 0.36, 19.99], [-4.97, 2.21, 20.02], [-9.25, 0.24, 20.18], [-6.76, 4.99, 21.42], [-7.44, 3.06, 21.58], [-5.03, 4.94, 21.62], [-9.54, 3.21, 21.88], [-9.65, 0.58, 22.94], [-5.02, 2.29, 23.24], [-7.57, 0.4, 23.16], [-6.75, 2.26, 23.37], [-9.23, 2.35, 24.79], [-5.13, 4.97, 24.78], [-7.51, 2.84, 24.76], [-7.23, 4.6, 24.85], [-0.13, 0.11, 43.22], [-5.11, 4.96, 43.22], [-2.6, 3.58, 43.19], [-7.57, 1.48, 43.19], [-1.85, 5.15, 43.47], [-6.83, 5.18, 43.47], [-4.32, 3.39, 43.39], [-9.3, 1.68, 43.39], [-9.95, 2.57, 41.93], [-4.97, 2.5, 41.93], [-2.49, 0.76, 41.95], [-7.47, 4.31, 41.95], [-1.86, 2.51, 41.9], [-6.83, 2.56, 41.9], [-4.36, 0.76, 41.91], [-9.33, 4.31, 41.9], [-0.01, 5.19, 40.33], [-4.98, 5.14, 40.33], [-2.5, 3.4, 40.33], [-7.47, 1.67, 40.33], [-1.88, 5.17, 40.36], [-6.85, 5.16, 40.36], [-4.37, 3.38, 40.35], [-9.35, 1.69, 40.35], [-0.01, 2.54, 38.8], [-4.98, 2.52, 38.8], [-2.5, 0.77, 38.81], [-7.47, 4.3, 38.81], [-1.88, 2.53, 38.8], [-6.85, 2.54, 38.8], [-4.37, 0.76, 38.8], [-9.34, 4.3, 38.8], [-0.01, 5.17, 37.26], [-4.98, 5.16, 37.26], [-2.5, 3.4, 37.26], [-7.47, 1.67, 37.26], [-1.88, 5.16, 37.26], [-6.85, 5.16, 37.26], [-4.37, 3.4, 37.26], [-9.35, 1.67, 37.26], [-0.01, 2.54, 35.72], [-4.98, 2.53, 35.72], [-2.5, 0.77, 35.72], [-7.47, 4.3, 35.72], [-1.88, 2.53, 35.72], [-6.85, 2.53, 35.72], [-4.37, 0.77, 35.72], [-9.35, 4.3, 35.72], [-0.01, 5.17, 34.17], [-4.98, 5.16, 34.17], [-2.5, 3.4, 34.17], [-7.47, 1.67, 34.17], [-1.88, 5.16, 34.17], [-6.85, 5.16, 34.17], [-4.37, 3.4, 34.17], [-9.35, 1.67, 34.17], [-0.01, 2.54, 32.63], [-4.98, 2.53, 32.63], [-2.5, 0.77, 32.63], [-7.47, 4.3, 32.63], [-1.88, 2.53, 32.63], [-6.85, 2.53, 32.63], [-4.37, 0.77, 32.63], [-9.35, 4.3, 32.63], [-0.01, 5.18, 31.11], [-4.98, 5.15, 31.09], [-2.5, 3.39, 31.07], [-7.47, 1.67, 31.08], [-1.88, 5.15, 31.09], [-6.85, 5.17, 31.09], [-4.37, 3.39, 31.07], [-9.35, 1.68, 31.08], [-0.0, 2.56, 29.53], [-4.98, 2.51, 29.51], [-2.51, 0.74, 29.54], [-7.48, 4.32, 29.56], [-1.88, 2.5, 29.53], [-6.86, 2.55, 29.53], [-4.38, 0.75, 29.55], [-9.35, 4.32, 29.6], [-0.04, 5.2, 28.07], [-4.96, 5.14, 27.99], [-2.49, 3.33, 27.97], [-7.48, 1.69, 27.97], [-1.9, 5.11, 28.0], [-6.83, 5.21, 28.03], [-4.36, 3.36, 27.94], [-9.35, 1.69, 27.97], [-9.95, 2.67, 26.45], [-4.97, 2.41, 26.41], [-2.55, 0.63, 26.42], [-7.54, 4.36, 26.58], [-1.86, 2.4, 26.39], [-6.83, 2.58, 26.46], [-4.38, 0.71, 26.49], [-9.34, 4.34, 26.67]], "relaxed_positions_A": [[-2.08, 2.1, 6.93], [-2.63, 0.65, 7.43], [-0.06, 2.17, 7.09], [-4.25, 0.27, 7.33], [-1.77, 4.99, 8.56], [-2.5, 3.12, 8.67], [-0.04, 4.89, 8.73], [-4.6, 3.2, 8.91], [-4.59, 0.57, 10.15], [-0.07, 2.27, 10.33], [-2.48, 0.45, 10.39], [-1.79, 2.39, 10.52], [-4.28, 2.89, 11.75], [-0.0, 4.82, 11.93], [-2.55, 3.0, 11.95], [-2.1, 4.69, 12.14], [-2.1, 2.06, 13.36], [-2.55, 0.37, 13.55], [-0.0, 2.19, 13.57], [-4.28, 0.26, 13.75], [-1.79, 5.0, 14.98], [-2.49, 3.07, 15.15], [-0.06, 4.89, 15.17], [-4.59, 3.2, 15.36], [-4.59, 0.57, 16.58], [-0.06, 2.26, 16.78], [-2.49, 0.44, 16.79], [-1.79, 2.37, 16.97], [-4.28, 2.89, 18.2], [-0.0, 4.82, 18.38], [-2.55, 3.0, 18.39], [-2.1, 4.69, 18.59], [-2.1, 2.06, 19.81], [-2.56, 0.37, 19.99], [-9.94, 2.18, 20.04], [-4.29, 0.27, 20.19], [-1.81, 5.0, 21.4], [-2.51, 3.1, 21.61], [-0.09, 4.87, 21.59], [-4.58, 3.25, 21.87], [-4.54, 0.63, 23.02], [-0.1, 2.23, 23.24], [-2.47, 0.53, 23.23], [-1.81, 2.5, 23.46], [-4.3, 3.01, 24.77], [-9.89, 5.25, 24.92], [-2.49, 3.25, 24.89], [-2.07, 4.93, 25.01], [-7.05, 2.1, 6.93], [-7.6, 0.65, 7.43], [-5.03, 2.17, 7.09], [-9.23, 0.27, 7.33], [-6.75, 4.99, 8.56], [-7.47, 3.12, 8.67], [-5.02, 4.89, 8.73], [-9.57, 3.2, 8.91], [-9.57, 0.57, 10.15], [-5.04, 2.27, 10.33], [-7.46, 0.45, 10.39], [-6.77, 2.39, 10.52], [-9.25, 2.89, 11.75], [-4.98, 4.82, 11.93], [-7.53, 3.0, 11.95], [-7.08, 4.69, 12.14], [-7.08, 2.06, 13.36], [-7.53, 0.37, 13.55], [-4.98, 2.19, 13.57], [-9.25, 0.26, 13.75], [-6.77, 5.0, 14.98], [-7.46, 3.07, 15.15], [-5.04, 4.89, 15.17], [-9.57, 3.2, 15.36], [-9.57, 0.57, 16.58], [-5.04, 2.26, 16.78], [-7.46, 0.44, 16.79], [-6.77, 2.37, 16.97], [-9.25, 2.89, 18.2], [-4.98, 4.82, 18.38], [-7.53, 3.0, 18.39], [-7.08, 4.69, 18.59], [-7.08, 2.06, 19.81], [-7.52, 0.36, 20.0], [-4.97, 2.21, 20.04], [-9.25, 0.23, 20.18], [-6.76, 5.0, 21.42], [-7.44, 3.06, 21.61], [-5.03, 4.93, 21.64], [-9.53, 3.21, 21.88], [-9.64, 0.57, 22.95], [-5.01, 2.29, 23.26], [-7.56, 0.4, 23.19], [-6.74, 2.25, 23.38], [-9.22, 2.34, 24.8], [-5.11, 4.97, 24.82], [-7.5, 2.84, 24.79], [-7.21, 4.59, 24.86], [-0.12, 0.11, 43.25], [-5.1, 4.95, 43.25], [-2.59, 3.58, 43.22], [-7.56, 1.48, 43.22], [-1.84, 5.15, 43.5], [-6.82, 5.18, 43.5], [-4.31, 3.38, 43.43], [-9.29, 1.68, 43.42], [-9.94, 2.56, 41.96], [-4.96, 2.5, 41.96], [-2.48, 0.76, 41.98], [-7.46, 4.3, 41.98], [-1.85, 2.51, 41.93], [-6.82, 2.56, 41.93], [-4.35, 0.75, 41.94], [-9.32, 4.31, 41.94], [0.0, 5.18, 40.37], [-4.97, 5.14, 40.37], [-2.49, 3.39, 40.36], [-7.46, 1.67, 40.36], [-1.87, 5.16, 40.39], [-6.84, 5.16, 40.39], [-4.36, 3.38, 40.38], [-9.34, 1.69, 40.38], [0.0, 2.54, 38.84], [-4.97, 2.52, 38.84], [-2.49, 0.76, 38.84], [-7.46, 4.3, 38.84], [-1.87, 2.53, 38.83], [-6.84, 2.54, 38.83], [-4.36, 0.76, 38.84], [-9.33, 4.3, 38.84], [0.0, 5.17, 37.29], [-4.97, 5.16, 37.29], [-2.49, 3.4, 37.29], [-7.46, 1.66, 37.29], [-1.87, 5.16, 37.29], [-6.84, 5.16, 37.29], [-4.36, 3.39, 37.29], [-9.34, 1.67, 37.29], [0.0, 2.54, 35.75], [-4.97, 2.53, 35.75], [-2.49, 0.77, 35.75], [-7.46, 4.29, 35.75], [-1.87, 2.53, 35.75], [-6.84, 2.53, 35.75], [-4.36, 0.76, 35.75], [-9.34, 4.3, 35.75], [0.0, 5.17, 34.2], [-4.97, 5.16, 34.2], [-2.49, 3.4, 34.2], [-7.46, 1.66, 34.2], [-1.87, 5.16, 34.2], [-6.84, 5.16, 34.2], [-4.36, 3.39, 34.2], [-9.34, 1.67, 34.2], [0.0, 2.54, 32.66], [-4.97, 2.53, 32.66], [-2.49, 0.77, 32.66], [-7.46, 4.29, 32.66], [-1.87, 2.53, 32.66], [-6.84, 2.53, 32.66], [-4.36, 0.76, 32.66], [-9.34, 4.3, 32.66], [-0.0, 5.17, 31.14], [-4.97, 5.15, 31.12], [-2.49, 3.39, 31.1], [-7.46, 1.67, 31.11], [-1.87, 5.15, 31.12], [-6.84, 5.17, 31.12], [-4.36, 3.38, 31.1], [-9.33, 1.68, 31.11], [0.01, 2.56, 29.56], [-4.97, 2.51, 29.54], [-2.5, 0.74, 29.57], [-7.47, 4.31, 29.59], [-1.86, 2.5, 29.55], [-6.84, 2.55, 29.55], [-4.36, 0.74, 29.58], [-9.34, 4.32, 29.62], [-0.02, 5.2, 28.09], [-4.95, 5.14, 28.02], [-2.48, 3.33, 28.0], [-7.46, 1.68, 28.0], [-1.88, 5.11, 28.02], [-6.82, 5.21, 28.05], [-4.35, 3.36, 27.96], [-9.34, 1.69, 27.99], [-9.94, 2.67, 26.48], [-4.96, 2.41, 26.45], [-2.54, 0.63, 26.45], [-7.52, 4.36, 26.61], [-1.85, 2.4, 26.4], [-6.82, 2.57, 26.48], [-4.37, 0.72, 26.52], [-9.33, 4.34, 26.68]], "largest_force_eV_per_A": 0.046}, "run_times": ["structure search with the learned potential PET-MAD and D3 (192 atoms): 565 s on 16 vCPUs (AMD EPYC).", "r²SCAN+rVV10 potentials and edges of a bulk crystal in our DFT code, 2 runs (8 to 16 atoms): 6 to 9 s each on 16 vCPUs (AMD EPYC).", "HSE06 band edges of a bulk crystal in our DFT code, 2 runs (8 to 16 atoms): 6 to 16 s each on 16 vCPUs (AMD EPYC).", "r²SCAN+rVV10 relaxation of a slab in our DFT code, 5 runs (96 to 192 atoms): 65 to 409 s each on 16 vCPUs (AMD EPYC).", "r²SCAN+rVV10 single point of a slab in our DFT code, 5 runs (96 to 192 atoms): 26 to 78 s each on 16 vCPUs (AMD EPYC, Intel Xeon)."]}